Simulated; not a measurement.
{"formula": "Ac2B4O9", "space_group": "P-1", "property": "Bader charges", "method": {"name": "r²SCAN, with Bader's analysis of the density", "program": "our DFT code", "known_error": "In our tests on over 100 crystals, our DFT code's and VASP's mean charges of an element differed by 0.01 e in the median, and by about 0.3 e at most, in perchlorates, where our DFT code's match a calculation with all the electrons."}, "notes": ["Sites are numbered by element in the order of the structure's list, and are given only where an element's atoms differ by 0.05 e or more.", "A Bader charge is not an oxidation state: in a salt it's usually smaller, and in an alloy it also counts how the atoms share the space.", "Our own script averages the atoms' charges, and gives any maximum of the density on a bond between two like atoms of a non-metal or metalloid to those atoms.", "The values leave out spin–orbit coupling.", "The remaining notes are on the crystal's structure and ground state.", "The gap in r²SCAN is typically 20 to 30% too narrow, by our tests."], "structure": {"cell": {"a": 6.455, "b": 6.907, "c": 7.862, "alpha": 101.5, "beta": 96.17, "gamma": 102.62}, "sites": [["Ac", "2i", 0.035, 0.0946, 0.2782], ["Ac", "2i", 0.385, 0.68, 0.3541], ["B", "2i", 0.1293, 0.3585, 0.6605], ["B", "2i", 0.1635, 0.6615, 0.9236], ["B", "2i", 0.2189, 0.336, 0.9785], ["B", "2i", 0.492, 0.1643, 0.178], ["O", "2i", 0.0101, 0.765, 0.0122], ["O", "2i", 0.0518, 0.5307, 0.7536], ["O", "2i", 0.062, 0.8061, 0.4271], ["O", "2i", 0.2542, 0.2703, 0.7981], ["O", "2i", 0.2659, 0.5544, 0.0306], ["O", "2i", 0.2724, 0.407, 0.5359], ["O", "2i", 0.3205, 0.838, 0.8881], ["O", "2i", 0.3476, 0.2729, 0.1235], ["O", "2i", 0.4434, 0.0685, 0.311]], "relaxed_in": "r²SCAN", "starting_structure": "a guess, made by putting other elements into another crystal's structure, and relaxing or resizing it with learned potentials"}, "values": {"mean_charges_e": {"Ac": 2.37, "B": 2.43, "O": -1.61}, "charges_of_unlike_sites_e": {"O1": -1.61, "O2": -1.63, "O3": -1.55, "O4": -1.61, "O5": -1.63, "O6": -1.57, "O7": -1.63, "O8": -1.63, "O9": -1.6}, "mean_basin_volumes_Å3": {"Ac": 20.6, "B": 1.3, "O": 13.2}}, "ground_state": {"method": "r²SCAN", "program": "our DFT code", "energy_above_hull_meV_per_atom": 27, "magnetic_order": "none"}, "run_times": {"this_property": ["Our DFT code, r²SCAN single point with Bader charges (30 atoms, 120 k-points): 44 s on 16 vCPUs (Intel Xeon)."]}}